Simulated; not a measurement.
{"formula": "CsRa2I5", "space_group": "Immm", "property": "effective masses", "method": {"name": "r²SCAN+rVV10 without spin–orbit coupling or phonons, as the bare bands' conductivity masses, averaged over each edge's carriers at 300 K", "program": "The DFT code and BoltzTraP2 26.3.1"}, "notes": ["A carrier's mass is the harmonic mean over directions.", "The distance to the next band is the least at one k-point, among the states within 0.1 eV of the edge.", "A density-of-states mass gives the effective density of states at 300 K, and can lie under the conductivity mass where a band isn't parabolic.", "Spin–orbit coupling on its heavy atoms can change the masses markedly.", "Coordinates of k are in the reciprocal axes of the conventional cell.", "The remaining notes are on the crystal's structure and ground state.", "Nearly all the compounds of Ra from which the hull is built are copies of like elements' compounds, so a missing competing phase is likelier than usual.", "The gap of a halide in r²SCAN+rVV10 is typically 25 to 35% too narrow, by our tests.", "With spin–orbit coupling a gap in r²SCAN+rVV10 is usually too narrow, so it needn't be nearer the real one than the gap without."], "caution": "Some of these results are doubtful; see the notes after them.", "values": {"electron_mass_mₑ": 0.67, "electron_masses_by_direction_mₑ": {"along b": 0.57, "along a": 0.6, "along c": 0.97}, "electron_density_of_states_mass_mₑ": 0.85, "effective_density_of_conduction_states_at_300_K_per_cm3": 2e+19, "conduction_bottom_at": "zone-boundary point k = (0, 0, 1)", "distance_to_the_next_conduction_band_eV": 0.15, "hole_mass_mₑ": 11, "hole_masses_by_direction_mₑ": {"along a": 7.2, "along b": 11, "along c": 24}, "hole_density_of_states_mass_mₑ": 9.9, "effective_density_of_valence_states_at_300_K_per_cm3": 7.8e+20, "valence_top_at": "near k = (0, 0.32, 0)", "distance_to_the_next_valence_band_eV": 0.1}, "structure": {"cell": {"a": 5.153, "b": 8.77, "c": 18.017}, "sites": [["Cs", "2a", 0, 0, 0], ["Ra", "4j", 0.5, 0, 0.3112], ["I", "2d", 0.5, 0, 0.5], ["I", "8l", 0, 0.2688, 0.3535]], "relaxed_in": "r²SCAN+rVV10", "starting_structure": "a guess, made by putting other elements into another crystal's structure, with its cell estimated from like compounds, by learned potentials and a fit to DFT's volumes"}, "ground_state": {"method": "r²SCAN+rVV10", "program": "dft", "energy_above_hull_meV_per_atom": 65, "magnetic_order": "none"}, "notes_on_the_results": {"notes": ["HSE06 puts the conduction bottom at Γ, so the electrons' masses may differ from these.", "HSE06 puts the valence top at Γ, so the holes' masses may differ from these.", "With spin–orbit coupling the valence top is at Γ, so the holes' masses may differ from these."], "on_the_method": {"known_error": "We have no test on bands as narrow as its holes', whose masses depend strongly on the functional, and whose real carriers often hop as small polarons, while in our tests the electrons' masses of 12 semiconductors were 8% off HSE06's."}}, "run_times": {"this_property": ["r²SCAN+rVV10 single point with band energies, 2 runs (8 atoms, 24 k-points): 38 s (bands at 1 k-point) and 51 s (bands at 30 k-points) on 4 vCPUs (Intel Xeon).", "r²SCAN+rVV10 single point with band energies, 5 runs (8 atoms, 24 k-points): from 19 s (bands at 45 k-points) to 77 s (bands at 320 k-points) on 16 vCPUs (Intel Xeon), summing to 4.2 min.", "BoltzTraP2, band interpolation and Boltzmann transport (8 atoms, 5 bands, 388 irreducible k-points): 8 s on 4 vCPUs (Intel Xeon).", "Together these used 73 vCPU-minutes."]}}